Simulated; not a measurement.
{"film": "amorphous In–Sn–Zn oxide (In:Sn:Zn = 3:1:2)", "defect": "one H in an oxygen vacancy", "series": "Single H atoms in oxygen vacancies in amorphous In–Sn–Zn oxide (In:Sn:Zn = 3:1:2), from site to site", "method": "Plane-wave PAW DFT in our DFT code, at the one k-point (¼, ¼, ¼) and at the film's own fixed lattice. r²SCAN found the structures, with the middle of a smooth cutoff at 330 eV in the searches and then at 540 eV. HSE06, DD-PBE0 and HISS are single points at those structures, at 510 eV. DD-PBE0 has 1/ε∞ = 0.251 of exact exchange, by the film's calculated ε∞, and HISS is a double range-separated hybrid. An even number of electrons was relaxed without spin, and then tested for a lower magnetic state in r²SCAN, but in the hybrids only at saddles with a narrow gap. \"HSE06, relaxed\" is no single point, but has each structure converged again in HSE06. At each charge DFT relaxed starting structures about the site, and for a full shell that stayed there a learned potential proposed more. The lowest form at the site was taken, which needn't be the lowest in the cell. Where hops were searched, it then settled, step by step, into any lower minimum that it reaches with its electrons kept, either over less than 0.2 eV or, if that minimum is no hop away, by a way no higher than its lowest hop. Values are for the settled form unless they say otherwise. Only forms with the H on metal were searched, and a hydroxyl beside trapped electrons may lie lower, as one did by 1.1 eV in r²SCAN in a cell of amorphous SnO₂. Further electrons count as the defect's if a metal within 4.2 Å of the H has a good share of them, so their trap may be a new bond beside it. Some starts at −1 moved metals, an O or the H by 1 to 3 Å to make room for one, and how fast such a form arises is unknown. The learned potential followed up only the first round of those starts, and only where that gave a new or lower form. A hop moves an O or H by over 1.5 Å to another site, or changes what an H is bonded to. It keeps any trapped electrons at every minimum and saddle on its way, and in r²SCAN has a barrier back of at least 0.15 eV. Its barrier is r²SCAN's highest saddle over the start, with no zero-point energy or correction for images. Where it has several, those within 0.1 eV of that one were tested too, and some lower ones, as where its prefactor is large. Its rate adds the waiting time over any of them that lengthens the wait by a quarter or more in some method. An untested one may still be the slowest. A rate is along that one way, and counts no time in any minimum but the start. A hop's end may fall further. A single hop may be undone, so these aren't the activation energies of diffusion. Climbing-image nudged elastic bands (NEBs) ran towards the likeliest neighbouring minima. A saddle was sought at each hump, and any that converged was relaxed down both sides, until saddles, or NEBs with no hump, joined the two ends, or a few rounds had run. The lowest hops found are given, with each sort of end in turn. Rates are from harmonic transition-state theory with quantum modes and no thermal expansion, times Skodje and Truhlar's tunnelling factor for a parabolic barrier. A prefactor is one saddle's rate divided by exp(−barrier/kT), so it includes the zero-point energy, which the barrier leaves out. Every method's rate has r²SCAN's prefactor, in which any other mode within 15 cm⁻¹ of zero counts as 15. The modes are the whole cell's, at the lower cutoff. Structures and charges are r²SCAN's. A metal counts as bonded to O and to H within 2.65 and 2.45 Å for In, 2.6 and 2.35 Å for Sn and 2.5 and 2.25 Å for Zn. A bond to O is broken or made if it passes that by 0.15 Å on both sides. Coordinates are in Å from the O, the vacant site, the H or the middle of two H.", "film's_making": "The film is modelled by 6 cubic and periodic cells of 145 atoms, with no surface and no hydrogen of their own. They're fully oxidised (In at +3, Sn at +4, Zn at +2), so no cation dopes them, and they have no carriers. A learned potential cooled each from a melt, at 30 K/ps from 1,900 to 700 K, at no pressure. Its cations began mixed at random, and cells so small can't show whether they would separate. r²SCAN relaxed the cells to zero pressure, though a cube keeps a shear stress, mostly of 1 to 2 GPa, and aged them: it put a vacancy (neutral, and +2) or a proton at each O, or a hydride beside each metal atom, relaxed, undid that and relaxed again, and kept forms that were over 0.04 eV lower with no O–O or metal–metal bond. A wider search can still find lower ones. A sputtered or ALD film isn't made so, and its structure may differ.", "known_errors": "A random sample of defects was repeated, across some tens of amorphous oxides of In or Sn with various other cations. At the same structures, 55 r²SCAN barriers differed in VASP by 0.04 eV (root mean square; 5% of their mean). Against the RPA at the same structures, 227 barriers differed by 14% of their mean in r²SCAN, 8% in HSE06, 7% in DD-PBE0 and 18% in HISS (root mean squares). On average r²SCAN's were 7% lower, and HISS's 7% higher. The following tests are of the same methods in amorphous In–Ga–Zn oxides, and not in this film. At 34 sites r²SCAN's search was repeated with twice the effort and another seed. Of their 50 lowest barriers, 37 stayed within 0.05 eV. The rest moved by a median of 24%, and three several-fold, mostly as the defect began in another form. At the full cutoff and with opposite finite differences, 12 hops' r²SCAN prefactors moved by 0.08 of a decade (root mean square; 20%), but the harmonic approximation itself wasn't tested. Converged again in cells eight times as large, in r²SCAN at the lower cutoff, 61 barriers moved by 0.10 eV (root mean square; 12% of their mean), and most where the defect rearranges the film widely. Nine more had saddles whose filled level lay over r²SCAN's conduction edge or within 0.3 eV of it, and at least four of those ionised. Even with their electrons kept at the defect, the nine fell by 25% on average (17% in HSE06 at those structures), and two by over 75%.", "lab_check": "Nothing that this method gives for defects in this film has been checked against measurements. Against six measured amorphous oxides with Sn or Mg, HSE06's gaps were on average 31% too narrow, and HISS's and DD-PBE0's 12 and 15% off (root mean squares). What follows is of the same method in oxides of In, Ga and Zn alone. We found no measured barrier or rate that is known to be this defect's, so these values are unchecked. Models of films' anneals and transistors' drift that were built on like calculations have missed their tests against measurements.", "cell": {"atoms": "In30 Sn10 Zn20 O85", "side_Å": 12.29, "film's_density_g/cm³": 6.55}, "site": "cell 2, site 88 (InSnZn2), an O that was chosen at random, apart from its cell's others", "charges": [{"charge": "+1", "start": {"vacant_O_site_in_the_perfect_film": {"its_metals_(and_how_many_O_each_has)": "Sn at 2.02 Å (5 O), In at 2.10 Å (5 O), Zn at 2.23 Å (6 O), Zn at 2.25 Å (5 O)", "Bader_charge_e": -1.26, "electron's_potential_energy_over_the_mean_at_O_eV": 0.19}, "hydrogen_is": "H on metal", "hydrogen": [{"nearest_O_Å": 2.645, "its_metals": "Sn at 1.80 Å (4 O), In at 2.35 Å (5 O)", "Bader_charge_e": -0.41}]}, "search": "36 relaxations at neighbouring places, 23 NEBs and 30 saddles", "ionising": "It can give electrons to the conduction band, as it becomes a hydroxyl. In r²SCAN the lowest such way found has its top 1.67 eV over the start. That is only an upper bound, and has no rate, since the band lies well over its true edge at this k-point.", "hops": [{"hop": "from H on metal to a hydroxyl", "saddles_on_the_way": 1, "H_moves_Å": [1.81], "film's_change": {"furthest_move": "O by 0.25 Å"}, "saddle": {"its_unstable_mode_moves_most": "H", "hydrogen": [{"nearest_O_Å": 1.536, "its_metals": "Sn at 1.96 Å (4 O)", "Bader_charge_e": 0.01}], "atoms_within_3.5_Å_of_the_moving_H_xyz": "H 0.00 0.00 0.00; O 1.07 -1.10 0.03; Sn -1.13 1.60 0.15; Zn -0.17 -2.31 1.02; Zn 1.97 1.71 -0.28; O 1.76 0.73 -1.97; O 0.77 2.49 1.00; O -1.05 0.24 2.62; Sn 1.62 -1.41 -2.05; O -0.29 -1.84 -2.41; O -0.96 2.36 -1.73; In -2.00 -0.76 -2.37; Zn -2.67 -0.55 1.80; O -3.13 1.08 0.61", "imaginary_wavenumber_cm⁻¹": 1049}, "end": {"hydrogen_is": "a hydroxyl", "hydrogen": [{"nearest_O_Å": 0.975, "next_O_Å": 2.51, "between_those_O_Å": 2.86, "nearest_O's_metals": "Zn at 2.06 Å (4 O), In at 2.28 Å (6 O), Sn at 2.32 Å (6 O)", "Bader_charge_e": 0.55}], "trapped_electrons": {"of_the_highest_filled_level": "Sn with 4 O has 24% (and gains 0.96 e)"}}, "end_over_the_start_eV": {"r²SCAN": -0.58, "HSE06": -0.63, "DD-PBE0": -0.63, "HISS": -0.52, "HSE06, relaxed": -0.62}, "barrier_eV": {"r²SCAN": 0.53, "HSE06": 0.58, "DD-PBE0": 0.59, "HISS": 0.78, "HSE06, relaxed": 0.6}, "barrier's_range_across_methods": {"eV": 0.25, "percent_of_their_mean": 41}, "zero-point_change_eV": -0.07, "rates": {"100 °C": {"prefactor_THz": 73.0, "log10_of_the_rate_per_second": {"r²SCAN": 6.8, "HSE06": 6.0, "DD-PBE0": 5.8, "HISS": 3.4, "HSE06, relaxed": 5.8}, "range_in_decades": 3.4, "H's_rate_over_D's": 2.7}, "250 °C": {"prefactor_THz": 32.0, "log10_of_the_rate_per_second": {"r²SCAN": 8.4, "HSE06": 7.9, "DD-PBE0": 7.8, "HISS": 6.0, "HSE06, relaxed": 7.7}, "range_in_decades": 2.4, "H's_rate_over_D's": 1.9}, "400 °C": {"prefactor_THz": 23.0, "log10_of_the_rate_per_second": {"r²SCAN": 9.4, "HSE06": 9.0, "DD-PBE0": 8.9, "HISS": 7.5, "HSE06, relaxed": 8.9}, "range_in_decades": 1.9, "H's_rate_over_D's": 1.7}}}, {"hop": "from H on metal to a hydroxyl", "saddles_on_the_way": 1, "H_moves_Å": [3.11], "film's_change": {"furthest_move": "Sn by 0.27 Å"}, "saddle": {"its_unstable_mode_moves_most": "H", "hydrogen": [{"nearest_O_Å": 1.481, "its_metals": "Sn at 1.84 Å (4 O)", "Bader_charge_e": 0.0}], "atoms_within_3.5_Å_of_the_moving_H_xyz": "H 0.00 0.00 0.00; O -0.26 -0.16 1.45; Sn -0.52 1.44 -1.03; Zn -1.99 -0.88 0.61; O 1.47 2.19 -0.17; O -2.49 0.83 -0.46; In 0.45 1.90 1.85; Zn 0.63 -2.64 -0.15; O 1.99 -1.61 -1.11; O -1.02 2.72 0.56; O -1.34 -2.81 0.16; Zn 2.67 1.32 -1.38; Zn -0.85 -0.36 3.28", "imaginary_wavenumber_cm⁻¹": 1115}, "end": {"hydrogen_is": "a hydroxyl", "hydrogen": [{"nearest_O_Å": 0.978, "next_O_Å": 1.98, "between_those_O_Å": 2.92, "nearest_O's_metals": "Zn at 1.98 Å (4 O), Zn at 2.09 Å (5 O), In at 2.34 Å (6 O)", "Bader_charge_e": 0.59}], "trapped_electrons": {"of_the_highest_filled_level": "Sn with 4 O has 28% (and gains 0.96 e), In with 5 O has 4% (and gains 0.12 e)", "closest_of_those_metals": "Sn–In at 3.34 Å, against 3.41 in the perfect film"}}, "end_over_the_start_eV": {"r²SCAN": -0.63, "HSE06": -0.69, "DD-PBE0": -0.69, "HISS": -0.58, "HSE06, relaxed": -0.69}, "barrier_eV": {"r²SCAN": 0.87, "HSE06": 0.87, "DD-PBE0": 0.88, "HISS": 1.02, "HSE06, relaxed": 0.88}, "barrier's_range_across_methods": {"eV": 0.16, "percent_of_their_mean": 17}, "zero-point_change_eV": -0.04, "rates": {"100 °C": {"prefactor_THz": 47.0, "log10_of_the_rate_per_second": {"r²SCAN": 2.0, "HSE06": 1.9, "DD-PBE0": 1.8, "HISS": -0.1, "HSE06, relaxed": 1.8}, "range_in_decades": 2.1, "H's_rate_over_D's": 2.6}, "250 °C": {"prefactor_THz": 23.0, "log10_of_the_rate_per_second": {"r²SCAN": 5.0, "HSE06": 5.0, "DD-PBE0": 4.9, "HISS": 3.5, "HSE06, relaxed": 4.9}, "range_in_decades": 1.5, "H's_rate_over_D's": 1.9}, "400 °C": {"prefactor_THz": 18.0, "log10_of_the_rate_per_second": {"r²SCAN": 6.8, "HSE06": 6.7, "DD-PBE0": 6.7, "HISS": 5.6, "HSE06, relaxed": 6.7}, "range_in_decades": 1.2, "H's_rate_over_D's": 1.6}}}, {"hop": "from H on metal to a hydroxyl", "saddles_on_the_way": 1, "H_moves_Å": [1.75], "film's_change": {"furthest_move": "O by 0.47 Å", "bonds_broken": "1 In–O"}, "saddle": {"its_unstable_mode_moves_most": "H", "hydrogen": [{"nearest_O_Å": 1.492, "its_metals": "Sn at 1.92 Å (4 O)", "Bader_charge_e": 0.02}], "atoms_within_3.5_Å_of_the_moving_H_xyz": "H 0.00 0.00 0.00; O 1.20 0.10 -0.88; Sn -1.19 1.22 0.87; Zn 2.01 1.15 0.59; O 1.28 -1.91 0.87; O -0.95 2.15 -0.94; O 0.75 1.95 1.82; In -1.92 -1.32 -1.53; In 0.53 1.31 -2.44; Sn 1.65 -2.02 -1.16; O -0.24 -2.47 -1.65; O -0.86 -0.12 -3.22; Zn -0.11 -2.84 1.84", "imaginary_wavenumber_cm⁻¹": 1154}, "end": {"hydrogen_is": "a hydroxyl", "hydrogen": [{"nearest_O_Å": 0.985, "next_O_Å": 2.24, "between_those_O_Å": 2.66, "nearest_O's_metals": "Zn at 2.06 Å (4 O), In at 2.15 Å (5 O), Sn at 2.33 Å (6 O)", "Bader_charge_e": 0.54}], "trapped_electrons": {"of_the_highest_filled_level": "Sn with 4 O has 23% (and gains 0.94 e)"}}, "end_over_the_start_eV": {"r²SCAN": 0.15, "HSE06": 0.06, "DD-PBE0": 0.08, "HISS": 0.22, "HSE06, relaxed": 0.07}, "barrier_eV": {"r²SCAN": 1.0, "HSE06": 1.03, "DD-PBE0": 1.04, "HISS": 1.23, "HSE06, relaxed": 1.04}, "barrier's_range_across_methods": {"eV": 0.23, "percent_of_their_mean": 22}, "zero-point_change_eV": -0.04, "rates": {"100 °C": {"prefactor_THz": 56.0, "log10_of_the_rate_per_second": {"r²SCAN": 0.3, "HSE06": -0.2, "DD-PBE0": -0.4, "HISS": -2.8, "HSE06, relaxed": -0.3}, "range_in_decades": 3.1, "H's_rate_over_D's": 2.9}, "250 °C": {"prefactor_THz": 26.0, "log10_of_the_rate_per_second": {"r²SCAN": 3.8, "HSE06": 3.5, "DD-PBE0": 3.4, "HISS": 1.6, "HSE06, relaxed": 3.4}, "range_in_decades": 2.2, "H's_rate_over_D's": 1.9}, "400 °C": {"prefactor_THz": 19.0, "log10_of_the_rate_per_second": {"r²SCAN": 5.8, "HSE06": 5.6, "DD-PBE0": 5.5, "HISS": 4.1, "HSE06, relaxed": 5.5}, "range_in_decades": 1.7, "H's_rate_over_D's": 1.7}}}]}], "note_on_the_runs": "A run of rough relaxations has up to four, with the time of all and the steps of the longest.", "run_times": ["rough r²SCAN relaxations of a search, in our DFT code, 9 runs (145 atoms): 403 to 1,048 s each on 4 vCPUs (AMD EPYC, Intel Xeon).", "rough r²SCAN bands, with their saddles and descents, in our DFT code, 23 runs (145 atoms): 194 to 5,233 s each on 4 vCPUs (AMD EPYC, Intel Xeon).", "r²SCAN saddle search and single point, in our DFT code, 4 runs (145 atoms): 158 to 756 s each on 8 vCPUs (AMD EPYC, Intel Xeon).", "single points in HSE06, DD-PBE0, HISS, with the search for lower states, in our DFT code, 6 runs (145 atoms): 37 to 42 s each on one H100.", "HSE06 saddle search and single point, in our DFT code, 3 runs (145 atoms): 28 to 29 s each on one H100.", "r²SCAN relaxation and single point, in our DFT code, 3 runs (145 atoms): 176 to 349 s each on 8 vCPUs (AMD EPYC, Intel Xeon).", "HSE06 relaxation and single point, in our DFT code, 3 runs (145 atoms): 23 to 26 s each on one H100.", "the whole cell's rough r²SCAN force constants, by finite differences, in our DFT code, 4 runs (145 atoms): 139 to 154 s each on one H100."]}